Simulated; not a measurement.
{"formula": "GdTeAt", "space_group": "Pmmn", "property": "effective masses", "method": {"name": "r²SCAN+rVV10 without spin–orbit coupling or phonons, as the bare bands' conductivity masses, averaged over each edge's carriers at 300 K", "program": "The DFT code and BoltzTraP2 26.3.1", "known_error": "We have no test on magnets, whose masses depend strongly on the functional."}, "notes": ["The layers lie in the ab plane.", "A carrier's mass is the harmonic mean over directions.", "The distance to the next band is the least at one k-point, among the states within 0.1 eV of the edge.", "Spin–orbit coupling on its heavy atoms can change the masses markedly.", "The moments are held in their order, which a real crystal may have lost at 300 K. Another order, even of nearly the same energy, can halve or double a heavy mass.", "The remaining notes are on the crystal's structure and ground state.", "Nearly all the compounds of At from which the hull is built are copies of like elements' compounds, so a missing competing phase is likelier than usual.", "Spin–orbit coupling, left out unless a result names it, is strong in At. In our r²SCAN tests it raised four astatides' formation energies by 0.2 eV per At atom, lowered KAtF₄'s by as much, and narrowed the astatides' gaps by up to 0.9 eV.", "The gap in r²SCAN+rVV10 is typically 20 to 30% too narrow, by our tests.", "With spin–orbit coupling a gap in r²SCAN+rVV10 is usually too narrow, so it needn't be nearer the real one than the gap without.", "r²SCAN+rVV10 can choose the wrong magnetic order, or give one to a crystal that really has none."], "caution": "The crystal's structure or ground state is in some doubt; see the notes after the results.", "values": {"electron_mass_mₑ": 1.6, "electron_masses_by_direction_mₑ": {"along b": 1.1, "along a": 1.5, "along c": 2.7}, "electron_mass_within_layers_mₑ": 1.3, "electron_density_of_states_mass_mₑ": 2.4, "effective_density_of_conduction_states_at_300_K_per_cm3": 9.4e+19, "distance_to_the_next_conduction_band_of_its_spin_eV": 0.0, "hole_mass_mₑ": 0.65, "hole_masses_by_direction_mₑ": {"along a": 0.36, "along b": 0.65, "along c": 3.1}, "hole_mass_within_layers_mₑ": 0.47, "hole_density_of_states_mass_mₑ": 0.94, "effective_density_of_valence_states_at_300_K_per_cm3": 2.3e+19, "distance_to_the_next_valence_band_of_its_spin_eV": 0.0}, "structure": {"origin_choice": 2, "cell": {"a": 4.412, "b": 6.151, "c": 8.878}, "sites": [["Gd", "2a", 0.25, 0.25, 0.1317], ["Te", "2b", 0.25, 0.75, 0.114], ["At", "2b", 0.25, 0.75, 0.615]], "relaxed_in": "r²SCAN+rVV10", "starting_structure": "a guess, made by putting other elements into another crystal's structure, with its cell estimated from like compounds, by learned potentials and a fit to DFT's volumes"}, "ground_state": {"method": "r²SCAN+rVV10", "program": "dft", "energy_above_hull_meV_per_atom": 4, "magnetic_order": "antiferromagnetic"}, "notes_on_the_results": {"notes": ["The magnetic cell is twice as large as the crystal's primitive cell. That folds the bands, so the next band can be the same one, brought from another wavevector.", "The remaining notes are on the crystal's structure and ground state.", "The crystal's relaxation moved far from the starting structure."]}, "run_times": {"this_property": ["r²SCAN+rVV10 single point with band energies, 7 runs (12 atoms, 72 k-points, spin-polarised): from 74 s (bands at 1 k-point) to 20 min (bands at 320 k-points) on 16 vCPUs (Intel Xeon), summing to 55 min.", "BoltzTraP2, band interpolation and Boltzmann transport (12 atoms, 40 bands, 804 irreducible k-points): 35 s on 4 vCPUs (AMD EPYC).", "Together these used 15 vCPU-hours."]}}